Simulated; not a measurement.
{"film": "amorphous In–Ga–Zn oxide (In:Ga:Zn = 1:1:4)", "defect": "an oxygen vacancy", "series": "Oxygen vacancies in amorphous In–Ga–Zn oxide (In:Ga:Zn = 1:1:4), from site to site", "method": "Plane-wave PAW DFT in our DFT code, at the one k-point (¼, ¼, ¼) and at the film's own fixed lattice. r²SCAN found the structures, with the middle of a smooth cutoff at 330 eV in the searches and then at 540 eV. HSE06, DD-PBE0 and HISS are single points at those structures, at 510 eV. DD-PBE0 has 1/ε∞ = 0.272 of exact exchange, by the film's calculated ε∞, and HISS is a double range-separated hybrid. An even number of electrons was relaxed without spin, and then tested for a lower magnetic state in r²SCAN, but in the hybrids only at saddles with a narrow gap. \"HSE06, relaxed\" is no single point, but has each structure converged again in HSE06. At each charge DFT relaxed starting structures about the site, and for a full shell that stayed there a learned potential proposed more. The lowest form at the site was taken, which needn't be the lowest in the cell. Where hops were searched, it then settled, step by step, into any lower minimum that it reaches with its electrons kept, either over less than 0.2 eV or, if that minimum is no hop away, by a way no higher than its lowest hop. Values are for the settled form unless they say otherwise. A vacancy lies at that O site of the perfect film which is left over when all O are matched to those by the least movement, so it can move while trapped electrons stay on some of the same metals. An ionised one often settles at another site, and its main level then includes that move. Annealing, which wasn't done, would let an ionised one find lower sites and the glass close up further about it, and so raise its levels. A hop moves an O or H by over 1.5 Å to another site, or changes what an H is bonded to. It keeps any trapped electrons at every minimum and saddle on its way, and in r²SCAN has a barrier back of at least 0.15 eV. Its barrier is r²SCAN's highest saddle over the start, with no zero-point energy or correction for images. Where it has several, those within 0.1 eV of that one were tested too, and some lower ones, as where its prefactor is large. Its rate adds the waiting time over any of them that lengthens the wait by a quarter or more in some method. An untested one may still be the slowest. A rate is along that one way, and counts no time in any minimum but the start. A hop's end may fall further. A single hop may be undone, so these aren't the activation energies of diffusion. Climbing-image nudged elastic bands (NEBs) ran towards the likeliest neighbouring minima. A saddle was sought at each hump, and any that converged was relaxed down both sides, until saddles, or NEBs with no hump, joined the two ends, or a few rounds had run. The lowest hops found are given, with each sort of end in turn. Rates are from harmonic transition-state theory with quantum modes and no thermal expansion, times Skodje and Truhlar's tunnelling factor for a parabolic barrier. A prefactor is one saddle's rate divided by exp(−barrier/kT), so it includes the zero-point energy, which the barrier leaves out. Every method's rate has r²SCAN's prefactor, in which any other mode within 15 cm⁻¹ of zero counts as 15. The modes are the whole cell's, at the lower cutoff. Structures and charges are r²SCAN's. In, Ga and Zn count as bonded to O within 2.65, 2.35 and 2.5 Å, and to H within 2.45, 2.2 and 2.25. A bond to O is broken or made if it passes that by 0.15 Å on both sides. Coordinates are in Å from the O, the vacant site, the H or the middle of two H.", "film's_making": "The film is modelled by 6 cubic, periodic and stoichiometric cells of 156 atoms, with no surface and no hydrogen of their own. A learned potential cooled each from a melt, at 10 K/ps from 1,900 to 700 K, at no pressure. 2 more of this film's cells were dropped for beginning to crystallise. r²SCAN relaxed the cells to zero pressure, though a cube keeps a shear stress of about 1 GPa, and aged them: it put a vacancy (neutral, and +2) or a proton at each O, or a hydride beside each metal atom, relaxed, undid that and relaxed again, and kept any form that was over 0.04 eV lower with no O–O or metal–metal bond. A wider search can still find lower ones. A sputtered or ALD film isn't made so, and its structure may differ.", "known_errors": "At 34 sites r²SCAN's search was repeated with twice the effort and another seed. Of their 50 lowest barriers, 37 stayed within 0.05 eV. The rest moved by a median of 24%, and three several-fold, mostly as the defect began in another form. At the full cutoff and with opposite finite differences, 12 hops' r²SCAN prefactors moved by 0.08 of a decade (root mean square; 20%), but the harmonic approximation itself wasn't tested. Converged again in cells eight times as large, in r²SCAN at the lower cutoff, 61 barriers moved by 0.10 eV (root mean square; 12% of their mean), and most where the defect rearranges the film widely. Nine more had saddles whose filled level lay over r²SCAN's conduction edge or within 0.3 eV of it, and at least four of those ionised. Even with their electrons kept at the defect, the nine fell by 25% on average (17% in HSE06 at those structures), and two by over 75%. At the same structures, 31 r²SCAN barriers differed in VASP by 0.05 eV (root mean square; 6%). Against the RPA at the same structures, 36 barriers of defects with H were on average 12% lower in r²SCAN, and 7 to 8% in HSE06 and DD-PBE0, while HISS's scattered by 12%. For 24 of bare vacancies, the root mean square difference was 5% in HSE06 and DD-PBE0, 10% in r²SCAN and 14% in HISS. ", "lab_check": "We found no measured barrier or rate that is known to be this defect's, so these values are unchecked. Models of films' anneals and transistors' drift that were built on like calculations have missed their tests against measurements.", "cell": {"atoms": "In12 Ga12 Zn48 O84", "side_Å": 12.46, "film's_density_g/cm³": 5.7}, "site": "cell 3, site 113 (GaZn3), an O that was chosen at random, apart from its cell's others", "charges": [{"charge": "+2", "start": {"vacant_O_site_in_the_perfect_film,_which_isn't_the_chosen_one": {"its_metals_(and_how_many_O_each_has)": "Ga at 1.92 Å (4 O), Zn at 1.93 Å (4 O), In at 2.14 Å (5 O), In at 2.29 Å (5 O)", "Bader_charge_e": -1.31, "electron's_potential_energy_over_the_mean_at_O_eV": -0.67}}, "search": "20 relaxations at neighbouring places, 55 NEBs and 50 saddles", "hops": [{"hop": "the vacancy moves", "saddles_on_the_way": 2, "film's_change": {"furthest_move": "O by 1.98 Å", "move_over_0.5_Å": "9 O, 4 Zn and 1 In", "bonds_broken": "2 In–O and 10 Zn–O", "bonds_made": "1 Ga–O and 8 Zn–O"}, "saddle": {"its_unstable_mode_moves_most": "O", "moving_O's_metals": "Zn at 1.92 Å (4 O), Zn at 1.93 Å (5 O), In at 1.99 Å (5 O)", "atoms_within_3.5_Å_of_the_moving_O_xyz": "O 0.00 0.00 0.00; Zn -0.78 0.55 1.66; Zn -0.06 -1.60 -1.08; In 0.76 1.00 -1.54; O -0.38 -2.57 0.96; O 0.39 -0.27 2.98; O 1.82 -2.32 -0.84; O 0.68 -0.52 -2.97; O -2.74 -0.63 -1.36; O 2.84 0.31 -1.42; O -2.50 -0.69 1.94; Ga 3.03 -1.16 -0.21; O -1.24 2.42 1.82; Zn -2.80 1.24 -1.60; O 1.17 2.94 -1.40", "imaginary_wavenumber_cm⁻¹": 52}, "end": {"metals_about_the_emptied_site": "InZn3"}, "end_over_the_start_eV": {"r²SCAN": 0.19, "HSE06": 0.06, "DD-PBE0": 0.05, "HISS": -0.06, "HSE06, relaxed": 0.07}, "barrier_eV": {"r²SCAN": 0.46, "HSE06": 0.41, "DD-PBE0": 0.41, "HISS": 0.42}, "barrier's_range_across_methods": {"eV": 0.05, "percent_of_their_mean": 12}, "zero-point_change_eV": -0.01, "rates": {"100 °C": {"prefactor_THz": 13.0, "log10_of_the_rate_per_second": {"r²SCAN": 6.8, "HSE06": 7.6, "DD-PBE0": 7.5, "HISS": 7.4}, "range_in_decades": 0.7}, "250 °C": {"prefactor_THz": 13.0, "log10_of_the_rate_per_second": {"r²SCAN": 8.6, "HSE06": 9.1, "DD-PBE0": 9.1, "HISS": 9.1}, "range_in_decades": 0.5}, "400 °C": {"prefactor_THz": 13.0, "log10_of_the_rate_per_second": {"r²SCAN": 9.6, "HSE06": 10.0, "DD-PBE0": 10.0, "HISS": 10.0}, "range_in_decades": 0.4}}, "notes": ["At the saddle, a run in relaxed HSE06 failed."]}, {"hop": "the vacancy moves", "saddles_on_the_way": 2, "film's_change": {"furthest_move": "O by 2.20 Å", "move_over_0.5_Å": "3 O and 2 Zn", "bonds_broken": "1 In–O and 4 Zn–O", "bonds_made": "1 In–O and 3 Zn–O"}, "saddle": {"its_unstable_mode_moves_most": "O", "moving_O's_metals": "Ga at 1.78 Å (4 O), Zn at 1.92 Å (4 O), In at 2.64 Å (6 O)", "atoms_within_3.5_Å_of_the_moving_O_xyz": "O 0.00 0.00 0.00; Ga -1.61 -0.66 0.35; Zn 1.60 -0.70 -0.81; Zn 1.49 -0.26 2.05; O 1.84 1.43 -1.24; In -0.07 2.21 -1.45; Zn -1.22 2.00 1.56; O -2.62 0.82 0.78; O 2.86 -0.30 0.68; O -1.69 -1.63 2.04; Zn 2.57 1.70 0.57; O 1.46 1.80 2.15; O -2.69 -1.83 -0.53; O -0.18 3.27 0.44; O -1.03 0.92 3.14; O 1.96 -2.38 -1.62", "imaginary_wavenumber_cm⁻¹": 124}, "end": {"metals_about_the_emptied_site": "GaZn3"}, "end_over_the_start_eV": {"r²SCAN": 0.47, "HSE06": 0.57, "DD-PBE0": 0.6, "HISS": 0.74, "HSE06, relaxed": 0.58}, "barrier_eV": {"r²SCAN": 0.62, "HSE06": 0.71, "DD-PBE0": 0.73, "HISS": 0.86, "HSE06, relaxed": 0.72}, "barrier's_range_across_methods": {"eV": 0.23, "percent_of_their_mean": 32}, "zero-point_change_eV": -0.05, "other_saddles_that_slow_it": [{"over_r²SCAN's_highest_eV": {"r²SCAN": -0.11, "HSE06": -0.1, "DD-PBE0": -0.09, "HISS": -0.09}, "imaginary_wavenumber_cm⁻¹": 48, "zero-point_change_eV": -0.05, "prefactor_THz": {"100 °C": 13.0, "250 °C": 11.0, "400 °C": 9.7}}], "rates": {"100 °C": {"prefactor_THz": 19.0, "log10_of_the_rate_per_second": {"r²SCAN": 4.8, "HSE06": 3.7, "DD-PBE0": 3.4, "HISS": 1.6, "HSE06, relaxed": 3.5}, "range_in_decades": 3.2}, "250 °C": {"prefactor_THz": 15.0, "log10_of_the_rate_per_second": {"r²SCAN": 7.1, "HSE06": 6.3, "DD-PBE0": 6.1, "HISS": 4.8, "HSE06, relaxed": 6.2}, "range_in_decades": 2.3}, "400 °C": {"prefactor_THz": 13.0, "log10_of_the_rate_per_second": {"r²SCAN": 8.4, "HSE06": 7.7, "DD-PBE0": 7.6, "HISS": 6.6, "HSE06, relaxed": 7.6}, "range_in_decades": 1.8}}, "notes": ["Its rates count the other saddle given too, while the barrier and the prefactor beside them are those of r²SCAN's highest alone. A height over it is from single points at both saddles, as the search left them, with spin tested only at a narrow gap. Relaxed HSE06 takes HSE06's."]}, {"hop": "the vacancy moves", "saddles_on_the_way": 2, "film's_change": {"furthest_move": "O by 1.75 Å", "move_over_0.5_Å": "4 O and 3 Zn", "bonds_broken": "2 In–O, 1 Ga–O and 2 Zn–O", "bonds_made": "1 Ga–O and 7 Zn–O"}, "saddle": {"its_unstable_mode_moves_most": "O", "moving_O's_metals": "Ga at 1.81 Å (4 O), Zn at 1.89 Å (5 O), Ga at 2.12 Å (5 O)", "atoms_within_3.5_Å_of_the_moving_O_xyz": "O 0.00 0.00 0.00; Ga -1.21 -1.10 0.78; Zn 0.42 1.54 -1.02; Ga -0.01 -1.24 -1.73; O -0.48 -2.53 -0.15; O -0.13 0.40 -2.75; In 2.04 0.93 1.66; O 2.45 1.32 -0.45; O 1.69 -1.77 -1.73; O -3.00 -0.75 0.82; Zn 2.92 -1.29 -0.33; O -1.08 -1.81 2.50; O -1.30 3.01 -0.47; O 0.38 0.58 3.31; O 1.26 2.88 1.41", "imaginary_wavenumber_cm⁻¹": 110}, "end": {"metals_about_the_emptied_site": "InGaZn"}, "end_over_the_start_eV": {"r²SCAN": 0.36, "HSE06": 0.43, "DD-PBE0": 0.44, "HISS": 0.6, "HSE06, relaxed": 0.45}, "barrier_eV": {"r²SCAN": 0.71, "HSE06": 0.79, "DD-PBE0": 0.81, "HISS": 0.95, "HSE06, relaxed": 0.8}, "barrier's_range_across_methods": {"eV": 0.24, "percent_of_their_mean": 30}, "zero-point_change_eV": -0.05, "rates": {"100 °C": {"prefactor_THz": 25.0, "log10_of_the_rate_per_second": {"r²SCAN": 3.8, "HSE06": 2.7, "DD-PBE0": 2.5, "HISS": 0.5, "HSE06, relaxed": 2.7}, "range_in_decades": 3.2}, "250 °C": {"prefactor_THz": 20.0, "log10_of_the_rate_per_second": {"r²SCAN": 6.4, "HSE06": 5.7, "DD-PBE0": 5.5, "HISS": 4.1, "HSE06, relaxed": 5.6}, "range_in_decades": 2.3}, "400 °C": {"prefactor_THz": 18.0, "log10_of_the_rate_per_second": {"r²SCAN": 7.9, "HSE06": 7.3, "DD-PBE0": 7.2, "HISS": 6.1, "HSE06, relaxed": 7.3}, "range_in_decades": 1.8}}}]}, {"charge": "0", "start": {"vacant_O_site_in_the_perfect_film": {"its_metals_(and_how_many_O_each_has)": "Ga at 1.78 Å (4 O), Zn at 1.96 Å (4 O), Zn at 2.04 Å (4 O), Zn at 2.38 Å (5 O)", "Bader_charge_e": -1.3, "electron's_potential_energy_over_the_mean_at_O_eV": -0.1}, "trapped_electrons": {"of_the_highest_filled_level": "Ga with 3 O has 23% (and gains 0.82 e), Zn with 3 O has 15% (and gains 0.33 e)", "closest_of_those_metals": "Ga–Zn at 2.45 Å, against 3.24 in the perfect film"}}, "search": "13 relaxations at neighbouring places, 23 NEBs and 25 saddles", "ionising": "It can give electrons to the conduction band. In r²SCAN the lowest such way found has its top 1.64 eV over the start. That is only an upper bound, and has no rate, since the band lies well over its true edge at this k-point. That way is lower than any hop that was found at this charge, so in r²SCAN it would probably ionise first.", "hops": [{"hop": "the vacancy moves", "saddles_on_the_way": 3, "film's_change": {"furthest_move": "O by 2.53 Å", "move_over_0.5_Å": "5 O and 5 Zn", "bonds_broken": "1 In–O, 1 Ga–O and 9 Zn–O", "bonds_made": "1 In–O, 1 Ga–O and 8 Zn–O"}, "saddle": {"its_unstable_mode_moves_most": "O", "moving_O's_metals": "Ga at 1.86 Å (3 O), Zn at 1.90 Å (4 O), Ga at 2.02 Å (5 O)", "atoms_within_3.5_Å_of_the_moving_O_xyz": "O 0.00 0.00 0.00; Ga 0.14 -0.71 -1.71; Zn 0.33 1.85 0.28; Ga -1.08 -0.23 1.69; O -0.17 1.33 2.14; O -0.76 -2.06 1.39; Zn 2.51 -0.35 0.73; O -1.48 -1.69 -1.76; O -0.41 0.92 -2.68; O 2.34 1.81 0.72; Zn 0.94 -2.92 0.90; Zn -1.90 -2.66 -0.02; Zn 2.56 -0.85 -2.06; O -2.93 0.08 1.75", "imaginary_wavenumber_cm⁻¹": 140}, "end": {"trapped_electrons": {"of_the_highest_filled_level": "Ga with 3 O has 17% (and gains 0.72 e), Zn with 3 O has 12% (and gains 0.39 e), Zn with 3 O has 4% (and gains 0.13 e)", "closest_of_those_metals": "Ga–Zn at 2.49 Å, against 3.23 in the perfect film"}, "metals_about_the_emptied_site": "GaZn3"}, "end_over_the_start_eV": {"r²SCAN": 0.05, "HSE06": 0.02, "DD-PBE0": 0.01, "HISS": -0.04, "HSE06, relaxed": 0.02}, "barrier_eV": {"r²SCAN": 1.74, "HSE06": 1.74, "DD-PBE0": 1.75, "HISS": 1.89, "HSE06, relaxed": 1.73}, "barrier's_range_across_methods": {"eV": 0.16, "percent_of_their_mean": 9}, "zero-point_change_eV": -0.04, "rates": {"100 °C": {"prefactor_THz": 39.0, "log10_of_the_rate_per_second": {"r²SCAN": -9.9, "HSE06": -9.8, "DD-PBE0": -10.1, "HISS": -12.0, "HSE06, relaxed": -9.8}, "range_in_decades": 2.2}, "250 °C": {"prefactor_THz": 35.0, "log10_of_the_rate_per_second": {"r²SCAN": -3.2, "HSE06": -3.2, "DD-PBE0": -3.3, "HISS": -4.7, "HSE06, relaxed": -3.1}, "range_in_decades": 1.6}, "400 °C": {"prefactor_THz": 34.0, "log10_of_the_rate_per_second": {"r²SCAN": 0.5, "HSE06": 0.5, "DD-PBE0": 0.4, "HISS": -0.6, "HSE06, relaxed": 0.6}, "range_in_decades": 1.2}}}], "notes": ["Its first way out only rearranged the O about it, while its electrons stayed on the same two metals. The search went on past such minima, and counted them as its own site."]}], "note_on_the_runs": "A run of rough relaxations has up to four, with the time of all and the steps of the longest.", "run_times": ["rough r²SCAN relaxations of a search, in our DFT code, 10 runs (155 atoms): 66 to 542 s each on 8 vCPUs (AMD EPYC).", "rough r²SCAN bands, with their saddles and descents, in our DFT code, 73 runs (155 atoms): 87 to 1,370 s each on 8 vCPUs (AMD EPYC, Intel Xeon).", "r²SCAN saddle search and single point, in our DFT code, 5 runs (155 atoms): 274 to 494 s each on 8 vCPUs (AMD EPYC, Intel Xeon).", "single points in HSE06, DD-PBE0, HISS, with the search for lower states, in our DFT code, 6 runs (155 atoms): 46 to 53 s each on one H200.", "r²SCAN relaxation and single point, in our DFT code, 4 runs (155 atoms): 174 to 238 s each on 8 vCPUs (AMD EPYC).", "HSE06 relaxation and single point, in our DFT code, 3 runs (155 atoms): 22 to 29 s each on one H200.", "the whole cell's rough r²SCAN force constants, by finite differences, in our DFT code, 5 runs (155 atoms): 151 to 177 s each on one H200.", "HSE06 saddle search and single point, in our DFT code, 2 runs (155 atoms): 29 to 36 s each on one H200.", "rough r²SCAN bands, with their saddles and descents, in our DFT code, 5 runs (155 atoms): 27 to 41 s each on one H100.", "single points in HSE06, DD-PBE0, HISS, with the search for lower states, in our DFT code, 2 runs (155 atoms): 37 to 87 s each on one H100.", "HSE06 saddle search and single point, in our DFT code (155 atoms): 29 s on one H100.", "HSE06 relaxation and single point, in our DFT code (155 atoms): 27 s on one H100.", "the whole cell's rough r²SCAN force constants, by finite differences, in our DFT code, 2 runs (155 atoms): 158 to 213 s each on one H100.", "single points in r²SCAN, HSE06, DD-PBE0, HISS, with the search for lower states, in our DFT code, 2 runs (155 atoms): 52 to 56 s each on one H100."]}